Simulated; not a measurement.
{"reaction": "TaBr5 + Al(N(CH3)2)3 → Ta(N(CH3)2)Br4 + Al(N(CH3)2)2Br", "what": "Exchange of ligands in the gas: Br on Ta changes places with N(CH3)2 on the Al of Al(N(CH3)2)3.", "about": "One reaction of two uncharged molecules in the gas. The first is a precursor for atomic layer or chemical vapour deposition, a fragment of one or the product of its earlier exchanges, and the other a co-reactant, etchant, by-product or radical that it may meet. Such reactions run where doses overlap, and are only analogues of those on a surface. The reaction was listed by rule, so the same pair may react faster in another way, and its molecules may never have been made. Each is taken as a monomer, though some, such as BH3 and many of Al's, dimerise. Formulas show which atoms are joined, and no multiple bonds.", "method": {"program": "PySCF 2.15.1, in Gaussian basis sets with density fitting. Elements beyond Kr have scalar-relativistic core potentials, and lighter ones no relativity.", "search": "The learned potential OrbMol-v2 searched each molecule's shapes, conformers and spins. It sought the path from random guesses with the bonds half made, and by drawing the free molecules together, and followed each saddle down on both sides. Isomers of one complex are taken to interconvert freely.", "structures": "The lowest few forms of each molecule and the lowest path's saddles were relaxed in ωB97X-D3(BJ), in def2-TZVP with def2-SVP on C and H. So were that path's intermediates, and the reactants' complex and the deepest one where the potential binds them by over 34 kJ/mol, in one whole spin. That functional also gave the harmonic vibrations (by finite differences), the dipoles, the Mayer bond orders and the Hirshfeld charges, whose free atoms are spherical, spin-restricted Hartree–Fock ones.", "energies": "Single points on those structures in def2-TZVPD, with no counterpoise correction. ωB97M-V is the main method, and each molecule has the spin that is lowest in it. Open shells are unrestricted, and so is a singlet saddle, pair's complex or molecule with a partly filled d shell, where ωB97X-D3(BJ) finds that lower. Those states were tested for stability only in that functional, from which the others start. The d⁰ molecules of Cr, Ru and Os were tested too, unless a doubt says otherwise, but are taken as open shells only where all four functionals prefer that by 8 kJ/mol or more, since exact exchange favours it. Other singlet molecules are restricted and untested. r²SCAN has no exact exchange, and usually puts barriers too low. Spin–orbit coupling is left out, but for the levels of free O, OH and halogen atoms, which are from separate first-order PBE0 runs in our DFT code.", "thermal_terms": "Ideal gases at 1 bar, of rigid rotors with unscaled harmonic vibrations, each in one conformer. The entropy of modes under about 100 cm⁻¹ is damped by Grimme's formula. All the methods share these terms.", "rates": "Transition-state theory from the free reactants over each saddle, with Eckart's tunnelling. That is in series with their meeting, as hard spheres 5 Å across, and with the products' parting, by detailed balance with such a meeting (or for a single product, with its falling apart at kT/h). They're forward rates, in the limit of high pressure, with any complex in a steady state. An error of 10 kJ/mol changes one eightfold at 300 °C. The shared entropies' error can be tenfold too, and isn't in the spread."}, "known_errors": ["Against measurements on small molecules, ωB97M-V missed three of our five marks. Its reaction enthalpies are off by 7 kJ/mol on average (8%) in 27 cases with no transition metal, which passed, and by 20 (24%) in 14 with one, which missed. Its 16 rates of abstraction are off threefold on average, which passed. Its 12 other rates are off twentyfold, and their changes between like cases by 106%, which missed. The worst are its only two of transition metals: Ti(NMe2)4 with NH3 is ten million times too slow, for no known reason, and Fe(CO)4 with H2, which changes spin, 20,000 times too fast. Its 20 activation energies are off by 7 kJ/mol (42%), which missed. In that order CCSD(T), which lacks that Ti case, is off by 6%, 16%, elevenfold, eightfold and 21%. Four more cases have no calculated rate. Nearly all the rates are of silanes and germanes, and none is of Mo, W, Ru, Rh or Ir, nor of an exchange between centres, a silylation, an addition to an oxo or a transfer of O.", "In 47 random cases with a rate, most of them small, a separate search from other random starts gave one over ten times higher in 1 (2%), by 300,000 times, and over ten times lower in 2.", "DFT refines only the potential's lowest saddle for a stage, unless that fails. "], "molecules": {"TaBr5": {"spin": "singlet", "reacting_bonds": ["Ta–Br 2.46 Å, order 1.15"], "charges_e": ["Ta +0.48"], "dipole_D": 0.01, "symmetry_number": 6}, "Al(N(CH3)2)3": {"spin": "singlet", "reacting_bonds": ["Al–N 1.78 Å, order 1.11"], "charges_e": ["Al +0.58"], "dipole_D": 0.0, "symmetry_number": 6}, "Ta(N(CH3)2)Br4": {"spin": "singlet", "reacting_bonds": ["Ta–N 1.90 Å, order 1.37"], "charges_e": ["Ta +0.55"], "dipole_D": 4.64, "symmetry_number": 2}, "Al(N(CH3)2)2Br": {"spin": "singlet", "reacting_bonds": ["Al–Br 2.26 Å, order 1.12"], "charges_e": ["Al +0.54"], "dipole_D": 2.36, "symmetry_number": 2}}, "reaction_enthalpy_at_298_K_kJ_mol": {"ωB97M-V": -86.5, "PW6B95-D3(BJ)": -77.6, "PBE0-D3(BJ)": -81.8, "r²SCAN-D4": -77.8, "range": "8.9 kJ/mol, 11% of their mean size", "signs": "agree"}, "of_which_zero_point_kJ_mol": 1.7, "reaction_entropy_at_298_K_J_mol_K": 31.8, "ωB97M-V_reaction_free_energy_at_1_bar_kJ_mol": {"100 °C": -98.3, "200 °C": -101.3, "300 °C": -104.4, "400 °C": -107.4}, "paths": [{"whole_spin": "singlet", "tries": 116, "path": "The lowest found. A lower one may exist.", "stages": [{"no_barrier": "On the potential the free reactants can fall together into an intermediate with both the old and the new bonds with no barrier. ωB97X-D3(BJ) single points at 21 places on that approach, from +5 to -180 kJ/mol over those molecules in their lowest spins, show none over 4 kJ/mol, though one between two of them wouldn't show, and that functional and basis tend to bind more than ωB97M-V does."}, {"saddle_between": "an intermediate with both the old and the new bonds and the products' complex, by descents in DFT", "imaginary_mode_cm-1": "49i", "enthalpy_over_the_free_reactants_at_298_K_kJ_mol": {"ωB97M-V": -103.4, "PW6B95-D3(BJ)": -113.1, "PBE0-D3(BJ)": -100.5, "r²SCAN-D4": -83.6, "range": "29.5 kJ/mol, 29% of their mean size", "signs": "agree"}, "of_which_zero_point_kJ_mol": 10.0, "entropy_at_298_K_J_mol_K": -221.5, "parting": ["Ta–Br 2.74 Å, order 0.62", "Al–N 1.96 Å, order 0.56"], "forming": ["Ta–N 2.15 Å, order 0.76", "Al–Br 2.37 Å, order 0.69"], "charge_on_the_first_reactants_atoms_e": -0.03, "structure_Å": "Ta 0.00 0.00 0.00; Br 0.67 -0.83 2.24; Br -2.11 0.79 1.05; Br -1.44 -2.33 0.09; Br 2.44 0.18 -0.37; Br 0.09 2.39 -0.67; Al -0.26 -2.46 -1.95; C -2.48 -3.29 -3.58; H -2.92 -4.30 -3.54; H -3.03 -2.67 -2.85; H -2.70 -2.88 -4.59; N -1.06 -3.31 -3.29; C -0.34 -4.25 -4.13; H -0.75 -5.27 -4.05; H 0.72 -4.30 -3.85; H -0.39 -3.96 -5.20; C 0.47 0.00 -3.10; H 0.20 -0.47 -4.06; H 0.38 1.09 -3.20; H 1.51 -0.23 -2.87; N -0.43 -0.51 -2.04; C -1.82 -0.09 -2.41; H -1.90 1.00 -2.41; H -2.04 -0.47 -3.42; H -2.55 -0.50 -1.70; C 2.51 -2.68 -2.35; H 3.30 -2.00 -1.98; H 3.00 -3.67 -2.53; H 2.18 -2.31 -3.33; N 1.41 -2.80 -1.41; C 1.84 -3.46 -0.19; H 1.01 -3.56 0.52; H 2.25 -4.47 -0.40; H 2.64 -2.88 0.31"}], "lowest_complexes_found": [{"what": "the products' complex", "enthalpy_over_the_free_reactants_at_298_K_kJ_mol": {"ωB97M-V": -223.1, "PW6B95-D3(BJ)": -215.1, "PBE0-D3(BJ)": -210.6, "r²SCAN-D4": -192.4, "range": "30.7 kJ/mol, 15% of their mean size", "signs": "agree"}, "entropy_at_298_K_J_mol_K": -226.9, "parting": ["Ta–Br 4.60 Å, order 0.00", "Al–N 1.95 Å, order 0.62"], "forming": ["Ta–N 2.23 Å, order 0.67", "Al–Br 2.29 Å, order 1.12"], "other_bonds_between_the_two": ["Ta–N 2.23 Å, order 0.67"], "charge_on_the_first_reactants_atoms_e": -0.07}, {"what": "an intermediate with both the old and the new bonds", "enthalpy_over_the_free_reactants_at_298_K_kJ_mol": {"ωB97M-V": -145.0, "PW6B95-D3(BJ)": -145.8, "PBE0-D3(BJ)": -138.0, "r²SCAN-D4": -121.9, "range": "23.9 kJ/mol, 17% of their mean size", "signs": "agree"}, "entropy_at_298_K_J_mol_K": -201.7, "parting": ["Ta–Br 2.67 Å, order 0.67", "Al–N 1.98 Å, order 0.57"], "forming": ["Ta–N 2.22 Å, order 0.66", "Al–Br 2.43 Å, order 0.60"], "charge_on_the_first_reactants_atoms_e": 0.07}, {"what": "the reactants' complex", "enthalpy_over_the_free_reactants_at_298_K_kJ_mol": {"ωB97M-V": -37.1, "PW6B95-D3(BJ)": -48.0, "PBE0-D3(BJ)": -47.0, "r²SCAN-D4": -42.8, "range": "10.9 kJ/mol, 25% of their mean size", "signs": "agree"}, "entropy_at_298_K_J_mol_K": -177.8, "parting": ["Ta–Br 2.51 Å, order 0.99", "Al–N 1.82 Å, order 0.98"], "forming": ["Ta–N 4.00 Å, order 0.05", "Al–Br 2.80 Å, order 0.27"], "other_bonds_between_the_two": ["Ta–H 2.12 Å, order 0.17"], "charge_on_the_first_reactants_atoms_e": 0.06}]}], "rates": {"°C": [100, 200, 300, 400], "log10_rate_constant_cm3_per_molecule_and_s": {"ωB97M-V": [-9.7, -9.7, -9.6, -9.8], "PW6B95-D3(BJ)": [-9.7, -9.7, -9.6, -9.6], "PBE0-D3(BJ)": [-9.7, -9.7, -9.6, -9.9], "r²SCAN-D4": [-9.7, -9.7, -10.1, -10.9], "range": [0.0, 0.0, 0.5, 1.3]}, "ωB97M-V_log10_chance_per_collision": [0.0, 0.0, 0.0, -0.2], "ωB97M-V_limited_at_300_°C_by": "the reactants' meeting, so this is only a ceiling, and the need to line up can make the real rate far lower", "ωB97M-V_tunnelling_factor_at_the_highest_saddle": [1.0, 1.0, 1.0, 1.0]}, "doubts": ["Some of these results are doubtful; see the notes after them."], "notes_on_the_results": {"doubts": ["Its highest saddle lies below the free reactants in electronic energy, where transition-state theory overstates the rate."]}, "run_times": ["search over shapes, conformers and spins, with the learned potential OrbMol-v2, 3 runs (6 to 20 atoms): 25 to 68 s each on 4 vCPUs (AMD EPYC).", "ωB97X-D3(BJ) relaxations and vibrations, and single points in four functionals, in PySCF, 2 runs (6 to 20 atoms): 1,232 to 1,615 s each on 8 vCPUs (AMD EPYC).", "search over shapes, conformers and spins, with the learned potential OrbMol-v2 (28 atoms): 123 s on 16 vCPUs (AMD EPYC).", "ωB97X-D3(BJ) relaxations and vibrations, and single points in four functionals, in PySCF, 2 runs (14 to 28 atoms): 1,302 to 1,961 s each on 16 vCPUs (AMD EPYC).", "search for a reaction's path, with the learned potential OrbMol-v2 (34 atoms): 1,780 s on 16 vCPUs (AMD EPYC).", "ωB97X-D3(BJ) single points along a path, in PySCF (34 atoms): 2,260 s on 32 vCPUs (AMD EPYC).", "ωB97X-D3(BJ) saddle search and vibrations, and single points in four functionals, in PySCF (34 atoms): 38,319 s on 32 vCPUs (AMD EPYC).", "ωB97X-D3(BJ) relaxation of a complex, its vibrations, and single points in four functionals, in PySCF, 3 runs (34 atoms): 19,915 to 23,523 s each on 32 vCPUs (AMD EPYC, Intel Xeon)."]}